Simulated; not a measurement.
{"formula": "La2AgBiS5", "space_group": "Pnma", "property": "surface energy and band edges", "of": {"face": "(1 0 1)", "termination": "LaS, with Bi at 0.38 Å beneath it as cut"}, "method": {"name": "r²SCAN on a slab", "program": "dft"}, "notes": ["The cut breaks 13.9 La–S (3.02 to 3.39 Å) and 2.3 Bi–S (2.78 Å) bonds per nm², for the two new faces together.", "The slab is bare and stoichiometric. A learned potential (PET-OMat) chose its cut and starting positions, from which r²SCAN relaxed it, with its middle held.", "The values leave out spin–orbit coupling.", "The remaining notes are on the crystal's structure and ground state.", "r²SCAN puts Cu's and Ag's filled d levels too high, so such a compound's gap is typically 0.6 to 1.1 eV too narrow, and can close.", "With spin–orbit coupling a gap in r²SCAN is usually too narrow, so it needn't be nearer the real one than the gap without."], "caution": "Some of these results are doubtful; see the notes after them.", "values": {"surface_energy_J_per_m2": null, "ionisation_energy_eV": null, "electron_affinity_eV": null}, "structure": {"cell": {"a": 12.074, "b": 4.033, "c": 17.684}, "sites": [["Ag", "4c", 0.1057, 0.25, 0.0061], ["La", "4c", 0.1217, 0.25, 0.405], ["La", "4c", 0.4583, 0.25, 0.3182], ["Bi", "4c", 0.2022, 0.25, 0.6375], ["S", "4c", 0.2, 0.25, 0.8817], ["S", "4c", 0.2416, 0.25, 0.2318], ["S", "4c", 0.3903, 0.25, 0.0299], ["S", "4c", 0.4214, 0.25, 0.5928], ["S", "4c", 0.49, 0.25, 0.8021]], "relaxed_in": "r²SCAN", "starting_structure": "a guess, made by putting other elements into another crystal's structure, and relaxing or resizing it with learned potentials", "slab": {"atoms": 72, "thickness_A": 19.9, "surface_cell": {"a": 4.03, "b": 21.41, "gamma": 90.0}}}, "ground_state": {"method": "r²SCAN", "program": "dft", "energy_above_hull_meV_per_atom": 0, "magnetic_order": "none"}, "notes_on_the_results": {"notes": ["More than 3.5 Å below the face, neighbouring atoms move 1.0 Å against each other as the slab relaxes, so it may no longer be a piece of this crystal. So its figures are unreliable, and none is given as a value.", "The remaining notes are on the crystal's structure and ground state.", "The ground state's band edges weren't searched for again with spin–orbit coupling, so its gap with that may be too wide."], "on_the_method": {"known_error": "None applies, since it gives no value."}}, "run_times": {"this_property": ["The learned potential PET-OMat, first guess at the structure, which DFT may not use (36 atoms): 8 s on 4 vCPUs (AMD EPYC).", "The learned potential PET-OMat, screening and relaxations of candidate slabs, 5 runs: from 1.7 min (at most 128 atoms, 1 face) to 6.0 min (at most 128 atoms, 12 faces) on 16 vCPUs (AMD EPYC), summing to 16 min.", "r²SCAN relaxation in a fixed cell, 7 runs (cell with vacuum): from 13 s (36 atoms, 8 k-points, 5 steps) to 1.7 min (72 atoms, 4 k-points, 6 steps) on 16 vCPUs, summing to 6.2 min.", "r²SCAN single point, 8 runs (cell with vacuum): from 7 s (36 atoms, 10 k-points) to 42 s (72 atoms, 5 k-points) on 16 vCPUs, summing to 3.8 min.", "r²SCAN single point, 4 runs (36 atoms): from 24 s (3 k-points, cell with vacuum) to 73 s (20 k-points) on 4 vCPUs (Intel Xeon), summing to 3.1 min.", "r²SCAN single point with band energies, 3 runs (cell with vacuum): from 1.8 min (72 atoms, 10 k-points, bands at 21 k-points) to 3.1 min (108 atoms, 5 k-points, bands at 15 k-points) on 16 vCPUs, summing to 7.1 min.", "r²SCAN single point with band energies, 2 runs (36 atoms, bands at 1 k-point): 39 s (10 k-points) and 46 s (12 k-points) on 4 vCPUs (Intel Xeon).", "HSE06 single point with band energies (36 atoms, 10 k-points, bands at 2 k-points): 58 s on 32 vCPUs (Intel Xeon).", "HSE06 single point, 2 runs (3 k-points, cell with vacuum): 62 s (36 atoms) and 76 s (72 atoms) on 16 vCPUs.", "Together these used 10 vCPU-hours.", "These runs were for 4 cuts of its faces together."]}}